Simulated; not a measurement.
{"formula": "CrCm6Si2S14", "space_group": "P3", "property": "altermagnetism and spin splitting", "method": {"name": "r²SCAN", "program": "dft", "known_error": "Its classing of a given order agreed with a second analysis for all 137 antiferromagnets in our tests, so it is as sure as the calculated order and structure."}, "notes": ["These values belong to the calculated collinear order, which may well not be the real one, and another order would have others.", "The values leave out spin–orbit coupling.", "The remaining notes are on the crystal's structure and ground state.", "Nearly all the compounds of Cm from which the hull is built are copies of like elements' compounds, so a missing competing phase is likelier than usual.", "r²SCAN can choose the wrong magnetic order, or give one to a crystal that really has none."], "caution": "The crystal's structure or ground state is in some doubt; see the notes after the results.", "values": {"is_altermagnet": false, "largest_spin_moment_within_a_sphere_μB": 6.7}, "structure": {"cell": {"a": 10.046, "c": 5.698}, "sites": [["Cr", "1a", 0, 0, 0.0029], ["Cm", "3d", 0.1259, 0.3562, 0.7311], ["Cm", "3d", 0.3573, 0.2316, 0.2356], ["Si", "1b", "1/3", "2/3", 0.1425], ["Si", "1c", "2/3", "1/3", 0.6503], ["S", "1b", "1/3", "2/3", 0.5101], ["S", "1c", "2/3", "1/3", 0.0176], ["S", "3d", 0.0851, 0.245, 0.2408], ["S", "3d", 0.1098, 0.5867, 0.9991], ["S", "3d", 0.2447, 0.1569, 0.7655], ["S", "3d", 0.5223, 0.1101, 0.5057]], "relaxed_in": "r²SCAN", "starting_structure": "a guess, made by putting other elements into another crystal's structure, with its cell estimated from like compounds, by learned potentials and a fit to DFT's volumes"}, "ground_state": {"method": "r²SCAN", "program": "dft", "energy_above_hull_meV_per_atom": 0, "magnetic_order": "antiferromagnetic"}, "notes_on_the_results": {"notes": ["In the calculated order, spins are opposed in all of the Cm2–Cr pairs at 3.42 Å and in all of the Cm1–Cr pairs at 3.50 Å. An element's sites are numbered as they come in the structure. The real crystal's pattern can be another.", "It isn't an altermagnet, since a translation takes one spin's atoms to the other's, which makes the two spins' bands the same at every k-point. None of the orders that were searched is one.", "The remaining notes are on the crystal's structure and ground state.", "In its magnetic order, a distortion strains the crystal by up to 0.7% and shifts atoms by up to 0.08 Å, which is averaged out in the structure that is given.", "The ground state's band edges weren't searched for again with spin–orbit coupling, so its gap with that may be too wide.", "Without a U, the gap in r²SCAN of a compound with moments on an open d shell can be several times too narrow."]}}